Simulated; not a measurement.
{"formula": "Hf3Pt12Au", "space_group": "P4/mmm", "property": "Bader charges", "method": {"name": "r²SCAN, with Bader's analysis of the density", "program": "our DFT code", "known_error": "In our tests on over 100 crystals, our DFT code's and VASP's mean charges of an element differed by 0.01 e in the median, and by about 0.3 e at most, in perchlorates, where our DFT code's match a calculation with all the electrons."}, "notes": ["Sites are numbered by element in the order of the structure's list, and are given only where an element's atoms differ by 0.05 e or more.", "A Bader charge is not an oxidation state: in a salt it's usually smaller, and in an alloy it also counts how the atoms share the space.", "Our own script averages the atoms' charges, and gives any maximum of the density on a bond between two like atoms of a non-metal or metalloid to those atoms.", "Electrons between the atoms, as in an electride, count as an atom's unless the density has a maximum there.", "The values leave out spin–orbit coupling."], "structure": {"cell": {"a": 3.997, "c": 16.051}, "sites": [["Hf", "1a", 0, 0, 0], ["Hf", "2g", 0, 0, 0.254], ["Pt", "1c", 0.5, 0.5, 0], ["Pt", "1d", 0.5, 0.5, 0.5], ["Pt", "2h", 0.5, 0.5, 0.2479], ["Pt", "4i", 0, 0.5, 0.1241], ["Pt", "4i", 0, 0.5, 0.3714], ["Au", "1b", 0, 0, 0.5]], "relaxed_in": "r²SCAN", "starting_structure": "a guess, made by putting other elements into another crystal's structure, and relaxing or resizing it with learned potentials"}, "values": {"mean_charges_e": {"Hf": 2.0, "Pt": -0.5, "Au": -0.01}, "charges_of_unlike_sites_e": {"Pt1": -0.65, "Pt2": -0.09, "Pt3": -0.59, "Pt4": -0.63, "Pt5": -0.38}, "mean_basin_volumes_Å3": {"Hf": 11.3, "Pt": 17.2, "Au": 16.3}}, "ground_state": {"method": "r²SCAN", "program": "our DFT code", "energy_above_hull_meV_per_atom": 6, "magnetic_order": "none"}, "run_times": {"this_property": ["Our DFT code, r²SCAN single point with Bader charges (16 atoms, 864 k-points): 54 s on 16 vCPUs (Intel Xeon)."]}}